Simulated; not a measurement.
{"series": "Selective deposition: each precursor on a layer of BuSH [butanethiol] on bare Cu(100)", "what_changes": "the precursor", "about": "These values are gathered from the members' own records, and the series may have further members that aren't given here. A pair of members is compared in the methods that have both. The methods disagree on it if two put it in opposite orders, each by more than any stated margin, and it's otherwise too close to tell if one is within that margin. Signs are counted likewise. A percentage is null where the mean size is within the margin. Agreement between methods doesn't show that they're right.", "quantities": [{"quantity": "the whole precursor's adsorption energy on the full layer, in eV", "methods_and_checks": ["Plane-wave PAW DFT on slabs in the DFT code. Learned potentials proposed the structures, r²SCAN+rVV10 converged them, and any other method is a single point on those. Energies have no zero-point terms. Each member has the fastest of its searched reactions, by transition-state theory at 250 °C and 10 Pa, so the sort can change along the series. A product can fall back until its by-product leaves, or until a further step uses it up, which is assumed to take a second. An H atom that splits off an arriving molecule on a metal is assumed not to return. The layer is one packing in a small periodic cell, on an ideal slab, and a missing molecule repeats in every cell. A real layer has a range of gaps, and boundaries and dirt, and can spread aside to make room. A co-reactant can also change it, as by hydrolysing a silane's remaining ligands. So these numbers don't say whether a real film grows. No barrier in a layer has been checked against a measurement. Forty cases on layers were searched again, from another seed and with twice the effort. In r²SCAN+rVV10, 76 bound states moved by 0.06 eV on average (5% of the binding), and three were lower by 0.2 to 0.9 eV. 126 reactions' tops moved by 0.15 eV (13% of their mean distance from the gas's level): 12 were lower by 0.2 to 1.3 eV, and 14 higher by 0.2 to 1.0. So the fastest rate at 250 °C moved over a hundredfold on 17 of 75 faces. Both searches share their potentials and their rules for sites, and can miss the same path. These are calculated steps on ideal slabs, and no forecast of whether or where a film grows, even where the methods agree. A rule that we built on such steps called 22 of 50 published cases of selective deposition rightly (44%), where always saying “no selectivity” gets 25."], "members": [{"member": "HfCl₄ [hafnium tetrachloride]", "r²SCAN+rVV10": -0.34, "rev-vdW-DF2": -0.29, "optB88-vdW": -0.45}, {"member": "MoCl₅ [molybdenum pentachloride]", "note": "It's held by a transfer of charge, with no bond, and so this depends on its coverage.", "r²SCAN+rVV10": -1.44, "rev-vdW-DF2": -1.13, "optB88-vdW": -1.31}]}, {"quantity": "the energy of the fastest reaction's top on the full layer, from the reactants, in eV"}, {"quantity": "the whole precursor's adsorption energy on the layer with one molecule missing, in eV", "methods_and_checks": ["Plane-wave PAW DFT on slabs in the DFT code. Learned potentials proposed the structures, r²SCAN+rVV10 converged them, and any other method is a single point on those. Energies have no zero-point terms. Each member has the fastest of its searched reactions, by transition-state theory at 250 °C and 10 Pa, so the sort can change along the series. A product can fall back until its by-product leaves, or until a further step uses it up, which is assumed to take a second. An H atom that splits off an arriving molecule on a metal is assumed not to return. The layer is one packing in a small periodic cell, on an ideal slab, and a missing molecule repeats in every cell. A real layer has a range of gaps, and boundaries and dirt, and can spread aside to make room. A co-reactant can also change it, as by hydrolysing a silane's remaining ligands. So these numbers don't say whether a real film grows. No barrier in a layer has been checked against a measurement. Forty cases on layers were searched again, from another seed and with twice the effort. In r²SCAN+rVV10, 76 bound states moved by 0.06 eV on average (5% of the binding), and three were lower by 0.2 to 0.9 eV. 126 reactions' tops moved by 0.15 eV (13% of their mean distance from the gas's level): 12 were lower by 0.2 to 1.3 eV, and 14 higher by 0.2 to 1.0. So the fastest rate at 250 °C moved over a hundredfold on 17 of 75 faces. Both searches share their potentials and their rules for sites, and can miss the same path. These are calculated steps on ideal slabs, and no forecast of whether or where a film grows, even where the methods agree. A rule that we built on such steps called 22 of 50 published cases of selective deposition rightly (44%), where always saying “no selectivity” gets 25."], "members": [{"member": "HfCl₄ [hafnium tetrachloride]", "r²SCAN+rVV10": -0.44, "rev-vdW-DF2": -0.39, "optB88-vdW": -0.59}, {"member": "MoCl₅ [molybdenum pentachloride]", "note": "It binds more strongly beyond a barrier to its entry. It's held by a transfer of charge, with no bond, and so this depends on its coverage.", "r²SCAN+rVV10": -1.96, "rev-vdW-DF2": -1.52, "optB88-vdW": -1.8}]}, {"quantity": "the energy of the fastest reaction's top on the layer with one molecule missing, from the reactants, in eV"}]}